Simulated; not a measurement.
{"material": "Fd-3m Si(100) on Ima2 Ba₂In₂O₅(100)", "family": "junctions of semiconductors and insulators", "design": {"substrate": "Ba2In2O5", "film": "Si", "fit": 1}, "method": "One abrupt interface between two stoichiometric slabs in vacuum, at 0 K, with the film strained to the substrate. Indices are on the axes of each space group's standard setting. Each crystal was relaxed beforehand in r²SCAN+rVV10 in VASP. The learned potential PET-MAD ranked its faces and endings, and with D3 chose the arrangement, and but for magnetic metals and some other magnets set the film's thinning and inner displacements and each slab's far face, which DFT holds as they are. r²SCAN+rVV10 in our DFT code (PAW, 480 eV, dipole correction) relaxed up to 6 Å on each side of the interface, and the same atoms of each slab alone, for up to three pairs of endings. The values are those of the pair with the highest work of separation less the cost of its two cuts, which is the potential's less what the bare slabs gain in DFT. Band edges are those of the unstrained bulk crystals in HSE06, plus any spin–orbit shift from r²SCAN in VASP, lined up by the atoms' potentials in each slab's middle, and followed to the interface along any field there.", "check_against_measurements": {"summary": "The valence offsets were compared with published measurements on 103 pairs, whatever face was measured, and the conduction offsets on 40, many of them derived from measured gaps. They were 0.91 and 0.93 eV off (root mean square). Half of the valence offsets were within 0.38 eV, but 19 missed by over 1 eV, and the worst by 3.9 eV. Sorted afterwards, those with a face that is said to be made neutral by a partly filled plane, or with a warning of a field, did no better than predicting no change, and those with a gap of over 6 eV were about 1.2 eV off. The work and the dipole are unchecked. About a fifth of the library was added after this comparison: most of its magnets, ordered alloys and semimetals, every crystal of over 24 atoms, and those with Pr, Nd or a noble gas.", "properties": {"valence offset": {"bar": "missed, with a mean error in a change of 0.92 eV, against a bar of 0.35 and 1.76 for predicting no change", "least_change_taken_as_resolved": "0.95 eV"}, "conduction offset": {"bar": "missed, with a mean error in a change of 0.70 eV, against a bar of 0.35 and 1.42 for predicting no change", "least_change_taken_as_resolved": "0.95 eV"}}}, "known_limit": "Our DFT code often warns that a k-mesh, which is shifted off Γ, lacks the crystal's symmetry. For 107 bulk crystals with that warning, the HSE06 gaps were within 0.1 eV of VASP's. Its effect on the slabs is untested.", "warnings": ["Nothing tests how far the two crystals would react in time, or whether this interface could be grown. Other faces, endings or oxygen contents can give very different values."], "caution": "Some of these results are doubtful; see the notes after them.", "substrate": {"formula": "Ba2In2O5", "space_group": "Ima2", "lattice_lengths_A": [16.691, 6.109, 5.96], "face": "(100)", "cells_in_the_ending": 1, "outer_planes_before_relaxing": "InO, O₂ at 1.9 Å, Ba₂ at 2.4 Å (the cut goes through a plane of In₂O₂, and leaves it partly filled, with InO)", "on_the_relaxed_bare_face": "each element's outermost atom lies at a depth of 0.0 Å for O, 0.1 Å for In and 2.3 Å for Ba", "hse06_gap_eV": 2.18, "r2scan_rvv10_gap_without_spin_orbit_coupling_eV": 1.34, "spin_orbit_coupling_included": true, "bare_ionisation_energy_eV": 5.67, "bare_electron_affinity_eV": 3.49}, "film": {"formula": "Si", "space_group": "Fd-3m", "lattice_lengths_A": [5.431, 5.431, 5.431], "face": "(100)", "cells_in_the_ending": 1, "outer_planes_before_relaxing": "Si, Si at 1.4 Å, Si at 2.7 Å", "note": "The lattice lengths are the unstrained crystal's, and the bare levels the strained film's.", "hse06_gap_eV": 1.12, "r2scan_rvv10_gap_without_spin_orbit_coupling_eV": 0.72, "spin_orbit_coupling_included": false, "bare_ionisation_energy_eV": 5.23, "bare_electron_affinity_eV": 4.12}, "fit": "5 cells of Si(100) on 2 of Ba₂In₂O₅(100), with [01-3] along [01-1], in 72.8 Å² and 203 atoms; the film is strained by +0.6% and −1.8% in the plane and +0.6% along its normal", "values": {"valence_offset_eV": 1.39, "conduction_offset_eV": 0.32, "work_of_separation_J_per_m2": 2.6, "shortest_distance_across_A": 1.64, "interface_dipole_eV": 0.95, "alignment": "staggered (type II), with the lower conduction edge in Ba₂In₂O₅ and the higher valence edge in Si"}, "standard_errors": {}, "definitions": {"valence_offset_eV": "The film's valence edge less the substrate's.", "conduction_offset_eV": "The film's conduction edge less the substrate's.", "work_of_separation_J_per_m2": "The energy to part the interface into two relaxed slabs, with the film still strained.", "shortest_distance_across_A": "The shortest distance between an atom of the substrate and one of the film.", "interface_dipole_eV": "How far joining raises the film's levels against the substrate's, from where a common vacuum level puts them."}, "search": ["the learned potential PET-MAD, with D3's dispersion, relaxed 32 placings, and has a work of separation of 2.71 J/m² for this one", "Ba₂In₂O₅ ends, before relaxing and in one cell of its face, in InO, O₂ at 1.9 Å, Ba₂ at 2.4 Å (the cut goes through a plane of In₂O₂, and leaves it partly filled, with InO)", "Si ends, before relaxing and in one cell of its face, in Si, Si at 1.4 Å, Si at 2.7 Å", "the far face of Si, away from the interface, is capped with hydrogen, which the count of atoms includes"], "other_endings": [], "bonding": "shortest distance across 1.64 Å (Si–O, the film's atom first); contacts within 1.17 times their covalent radii and 0.7 Å of both atoms' shortest: Si–O 4.1 per nm² at 1.64–1.66 Å, Si–In 2.7 per nm² at 2.67–2.94 Å, Si–Ba 1.4 per nm² at 3.56 Å", "structure": {"cell_A": [[5.96, 6.109, 0.0], [-5.96, 6.109, 0.0], [0.0, 0.0, 64.0]], "symbols": "In O O O Ba Ba O O In In O O Ba Ba O O In In O O O O Ba Ba O O In In O O Ba Ba O O In In O O O O Ba Ba O O In In O O Ba Ba O O In O In O O O Ba Ba O O In In O O Ba Ba O O In In O O O O Ba Ba O O In In O O Ba Ba O O In In O O O O Ba Ba O O In In O O Ba Ba O O In O Si Si Si Si Si Si Si Si Si Si Si Si Si Si Si Si Si H H Si Si Si Si Si Si Si Si Si Si Si Si Si Si Si Si Si H H Si Si Si Si Si Si Si Si Si Si Si Si Si Si Si Si Si H H Si Si Si Si Si Si Si Si Si Si Si Si Si Si Si Si Si H H Si Si Si Si Si Si Si Si Si Si Si Si Si Si Si Si Si H H", "substrate_atoms": 108, "positions_from_the_learned_potential_A": [[2.97, 5.39, 7.61], [3.0, 3.66, 6.91], [-3.03, 6.49, 9.19], [-0.18, 8.88, 9.68], [-0.02, 6.33, 10.0], [-2.91, 9.04, 9.88], [1.51, 4.61, 11.64], [4.45, 4.67, 11.69], [-3.01, 6.11, 11.95], [-0.02, 9.21, 11.72], [-4.48, 7.63, 11.92], [-1.54, 7.62, 11.97], [-0.0, 12.13, 13.64], [2.98, 3.14, 13.64], [2.82, 5.78, 14.11], [-0.16, 9.49, 14.11], [0.15, 2.68, 16.0], [-2.83, 6.49, 16.0], [-3.76, 8.36, 16.0], [-0.78, 6.91, 16.0], [-0.16, 9.49, 17.89], [2.82, 5.78, 17.89], [2.98, 3.14, 18.35], [-0.0, 12.13, 18.35], [-1.5, 7.61, 20.03], [1.48, 1.55, 20.03], [-0.03, 9.16, 20.17], [-3.01, 6.11, 20.17], [4.46, 4.61, 20.3], [1.48, 4.56, 20.3], [-2.98, 9.08, 21.99], [-0.0, 6.2, 21.99], [-0.16, 8.84, 22.45], [-3.14, 6.44, 22.45], [3.13, 5.73, 24.34], [0.15, 3.43, 24.34], [-0.78, 11.42, 24.34], [2.2, 3.86, 24.34], [-3.14, 6.44, 26.23], [-0.16, 8.84, 26.23], [-0.0, 6.2, 26.7], [-2.98, 9.08, 26.7], [1.47, 4.6, 28.26], [-1.52, 10.63, 28.47], [-3.01, 6.12, 28.52], [-0.0, 9.18, 28.38], [1.47, 1.54, 28.58], [-1.46, 7.65, 28.69], [0.01, 0.62, 30.65], [2.84, 3.0, 30.32], [2.74, 5.63, 30.71], [-1.33, 8.2, 32.67], [-2.78, 6.49, 32.73], [1.61, 1.9, 32.74], [-2.99, 5.39, 7.61], [-2.96, 3.66, 6.91], [2.93, 6.49, 9.19], [-0.18, 2.77, 9.68], [-0.02, 0.22, 10.0], [3.05, 9.04, 9.88], [-4.45, 4.61, 11.64], [-1.51, 4.67, 11.69], [2.95, 6.11, 11.95], [-0.02, 3.1, 11.72], [1.48, 7.63, 11.92], [4.42, 7.62, 11.97], [-0.0, 6.02, 13.64], [-2.98, 3.14, 13.64], [-3.14, 5.78, 14.11], [-0.16, 3.38, 14.11], [0.15, 8.78, 16.0], [3.13, 6.49, 16.0], [2.2, 8.36, 16.0], [-0.78, 0.8, 16.0], [-0.16, 3.38, 17.89], [-3.14, 5.78, 17.89], [-2.98, 3.14, 18.35], [-0.0, 6.02, 18.35], [4.46, 7.61, 20.03], [1.48, 7.66, 20.03], [-0.03, 3.05, 20.17], [2.95, 6.11, 20.17], [-1.5, 4.61, 20.3], [1.48, 10.66, 20.3], [2.98, 9.08, 21.99], [-0.0, 0.09, 21.99], [-0.16, 2.73, 22.45], [2.82, 6.44, 22.45], [-2.83, 5.73, 24.34], [0.15, 9.54, 24.34], [-0.78, 5.31, 24.34], [-3.76, 3.86, 24.34], [2.82, 6.44, 26.23], [-0.16, 2.73, 26.23], [-0.0, 0.09, 26.7], [2.98, 9.08, 26.7], [1.47, 10.66, 28.51], [-1.55, 4.62, 28.31], [2.96, 6.08, 28.54], [-0.04, 3.1, 28.41], [1.48, 7.7, 28.8], [4.44, 7.59, 28.64], [0.02, 5.92, 30.39], [-2.79, 3.17, 30.45], [-2.95, 6.04, 30.74], [-0.11, 3.22, 30.52], [3.19, 5.44, 32.68], [3.9, 7.46, 32.57], [-0.69, 9.69, 55.71], [4.36, 5.32, 54.42], [-5.77, 5.92, 53.04], [0.82, 10.21, 51.7], [-0.97, 9.6, 50.32], [4.39, 5.32, 48.97], [-5.74, 5.93, 47.59], [0.82, 10.21, 46.24], [-0.97, 9.6, 44.86], [4.39, 5.32, 43.51], [-5.74, 5.93, 42.13], [0.82, 10.21, 40.78], [-0.97, 9.6, 39.4], [4.45, 5.34, 38.06], [-5.77, 5.92, 36.54], [0.66, 10.15, 35.11], [-1.31, 9.45, 33.73], [-1.19, 9.54, 57.09], [0.71, 10.15, 55.9], [1.69, 2.36, 55.71], [0.79, 4.09, 54.42], [2.58, 4.7, 53.04], [-2.76, 8.99, 51.7], [1.41, 2.27, 50.32], [0.82, 4.1, 48.97], [2.61, 4.71, 47.59], [-2.76, 8.99, 46.24], [1.41, 2.27, 44.86], [0.82, 4.1, 43.51], [2.61, 4.71, 42.13], [-2.76, 8.99, 40.78], [1.41, 2.27, 39.4], [0.89, 4.13, 38.1], [2.67, 4.8, 36.7], [-2.83, 9.02, 35.42], [1.22, 2.78, 34.08], [1.19, 2.21, 57.09], [-2.87, 8.93, 55.9], [0.5, 6.03, 55.71], [-0.41, 7.76, 54.42], [1.39, 8.37, 53.04], [2.01, 6.54, 51.7], [0.22, 5.93, 50.32], [-0.38, 7.76, 48.97], [1.41, 8.37, 47.59], [2.01, 6.54, 46.24], [0.22, 5.93, 44.86], [-0.38, 7.76, 43.51], [1.41, 8.37, 42.13], [2.01, 6.54, 40.78], [0.22, 5.93, 39.4], [-0.4, 7.75, 38.05], [1.3, 8.38, 36.59], [1.98, 6.54, 35.22], [0.49, 5.17, 33.84], [0.0, 5.88, 57.09], [1.9, 6.48, 55.9], [-3.08, 4.81, 55.71], [-3.98, 6.54, 54.42], [-2.19, 7.15, 53.04], [-1.57, 5.32, 51.7], [-3.36, 4.71, 50.32], [-3.95, 6.54, 48.97], [-2.16, 7.15, 47.59], [-1.57, 5.32, 46.24], [-3.36, 4.71, 44.86], [-3.95, 6.54, 43.51], [-2.16, 7.15, 42.13], [-1.57, 5.32, 40.78], [-3.36, 4.71, 39.4], [-3.97, 6.51, 37.98], [-2.14, 7.12, 36.63], [-1.39, 5.23, 35.4], [-3.14, 4.25, 34.18], [-3.58, 4.66, 57.09], [-1.67, 5.26, 55.9], [4.08, 7.25, 55.71], [-2.79, 2.87, 54.42], [-1.0, 3.48, 53.04], [-0.37, 1.66, 51.7], [3.8, 7.15, 50.32], [-2.76, 2.88, 48.97], [-0.97, 3.49, 47.59], [-0.38, 1.65, 46.24], [3.8, 7.15, 44.86], [-2.76, 2.88, 43.51], [-0.97, 3.49, 42.13], [-0.38, 1.65, 40.78], [3.8, 7.15, 39.4], [3.13, 8.97, 38.04], [-0.93, 3.49, 36.86], [-0.42, 1.79, 35.39], [3.6, 8.01, 34.08], [3.58, 7.1, 57.09], [-0.48, 1.6, 55.9]], "relaxed_positions_A": [[2.97, 5.39, 7.61], [3.0, 3.66, 6.91], [-3.03, 6.49, 9.19], [-0.18, 8.88, 9.68], [-0.02, 6.33, 10.0], [-2.91, 9.04, 9.88], [1.51, 4.61, 11.64], [4.45, 4.67, 11.69], [-3.01, 6.11, 11.95], [-0.02, 9.21, 11.72], [-4.48, 7.63, 11.92], [-1.54, 7.62, 11.97], [-0.0, 12.13, 13.64], [2.98, 3.14, 13.64], [2.82, 5.78, 14.11], [-0.16, 9.49, 14.11], [0.15, 2.68, 16.0], [-2.83, 6.49, 16.0], [-3.76, 8.36, 16.0], [-0.78, 6.91, 16.0], [-0.16, 9.49, 17.89], [2.82, 5.78, 17.89], [2.98, 3.14, 18.35], [-0.0, 12.13, 18.35], [-1.5, 7.61, 20.03], [1.48, 1.55, 20.03], [-0.03, 9.16, 20.17], [-3.01, 6.11, 20.17], [4.46, 4.61, 20.3], [1.48, 4.56, 20.3], [-2.98, 9.08, 21.99], [-0.0, 6.2, 21.99], [-0.16, 8.84, 22.45], [-3.14, 6.44, 22.45], [3.13, 5.73, 24.34], [0.15, 3.43, 24.34], [-0.78, 11.42, 24.34], [2.2, 3.86, 24.34], [-3.14, 6.44, 26.23], [-0.16, 8.84, 26.23], [-0.0, 6.2, 26.7], [-2.98, 9.08, 26.7], [1.47, 4.6, 28.25], [-1.51, 10.63, 28.46], [-3.01, 6.12, 28.52], [-0.0, 9.18, 28.38], [1.48, 1.54, 28.57], [-1.46, 7.65, 28.68], [0.01, 0.62, 30.67], [2.83, 3.0, 30.34], [2.74, 5.62, 30.69], [-1.34, 8.23, 32.65], [-2.76, 6.5, 32.72], [1.63, 1.88, 32.73], [-2.99, 5.39, 7.61], [-2.96, 3.66, 6.91], [2.93, 6.49, 9.19], [-0.18, 2.77, 9.68], [-0.02, 0.22, 10.0], [3.05, 9.04, 9.88], [-4.45, 4.61, 11.64], [-1.51, 4.67, 11.69], [2.95, 6.11, 11.95], [-0.02, 3.1, 11.72], [1.48, 7.63, 11.92], [4.42, 7.62, 11.97], [-0.0, 6.02, 13.64], [-2.98, 3.14, 13.64], [-3.14, 5.78, 14.11], [-0.16, 3.38, 14.11], [0.15, 8.78, 16.0], [3.13, 6.49, 16.0], [2.2, 8.36, 16.0], [-0.78, 0.8, 16.0], [-0.16, 3.38, 17.89], [-3.14, 5.78, 17.89], [-2.98, 3.14, 18.35], [-0.0, 6.02, 18.35], [4.46, 7.61, 20.03], [1.48, 7.66, 20.03], [-0.03, 3.05, 20.17], [2.95, 6.11, 20.17], [-1.5, 4.61, 20.3], [1.48, 10.66, 20.3], [2.98, 9.08, 21.99], [-0.0, 0.09, 21.99], [-0.16, 2.73, 22.45], [2.82, 6.44, 22.45], [-2.83, 5.73, 24.34], [0.15, 9.54, 24.34], [-0.78, 5.31, 24.34], [-3.76, 3.86, 24.34], [2.82, 6.44, 26.23], [-0.16, 2.73, 26.23], [-0.0, 0.09, 26.7], [2.98, 9.08, 26.7], [1.48, 10.65, 28.51], [-1.55, 4.62, 28.31], [2.97, 6.08, 28.55], [-0.04, 3.1, 28.41], [1.49, 7.71, 28.79], [4.44, 7.59, 28.63], [0.03, 5.92, 30.38], [-2.79, 3.17, 30.45], [-2.95, 6.05, 30.73], [-0.1, 3.22, 30.51], [3.17, 5.44, 32.67], [3.89, 7.47, 32.54], [-0.69, 9.69, 55.7], [4.36, 5.31, 54.42], [-5.76, 5.92, 53.04], [0.82, 10.2, 51.69], [-0.97, 9.59, 50.32], [4.39, 5.32, 48.96], [-5.74, 5.93, 47.58], [0.82, 10.2, 46.23], [-0.97, 9.59, 44.85], [4.39, 5.32, 43.5], [-5.74, 5.93, 42.12], [0.82, 10.2, 40.77], [-0.97, 9.59, 39.39], [4.45, 5.34, 38.05], [-5.78, 5.91, 36.53], [0.67, 10.15, 35.11], [-1.3, 9.47, 33.75], [-1.19, 9.54, 57.09], [0.71, 10.15, 55.89], [1.69, 2.36, 55.7], [0.79, 4.09, 54.42], [2.58, 4.7, 53.04], [-2.76, 8.98, 51.69], [1.41, 2.26, 50.32], [0.82, 4.09, 48.96], [2.61, 4.71, 47.58], [-2.76, 8.98, 46.23], [1.41, 2.26, 44.85], [0.82, 4.09, 43.5], [2.61, 4.71, 42.12], [-2.76, 8.98, 40.77], [1.41, 2.26, 39.39], [0.9, 4.13, 38.09], [2.67, 4.81, 36.7], [-2.83, 9.02, 35.43], [1.22, 2.78, 34.07], [1.19, 2.21, 57.09], [-2.87, 8.92, 55.89], [0.5, 6.02, 55.7], [-0.41, 7.76, 54.42], [1.39, 8.36, 53.04], [2.01, 6.54, 51.69], [0.22, 5.93, 50.32], [-0.37, 7.76, 48.96], [1.41, 8.37, 47.58], [2.01, 6.54, 46.23], [0.22, 5.93, 44.85], [-0.37, 7.76, 43.5], [1.41, 8.37, 42.12], [2.01, 6.54, 40.77], [0.22, 5.93, 39.39], [-0.41, 7.75, 38.05], [1.29, 8.37, 36.59], [1.97, 6.54, 35.22], [0.48, 5.18, 33.83], [0.0, 5.87, 57.09], [1.9, 6.48, 55.89], [-3.08, 4.8, 55.7], [-3.98, 6.53, 54.42], [-2.19, 7.14, 53.04], [-1.57, 5.32, 51.69], [-3.35, 4.71, 50.32], [-3.95, 6.54, 48.96], [-2.16, 7.15, 47.58], [-1.57, 5.32, 46.23], [-3.35, 4.71, 44.85], [-3.95, 6.54, 43.5], [-2.16, 7.15, 42.12], [-1.57, 5.32, 40.77], [-3.35, 4.71, 39.39], [-3.97, 6.5, 37.97], [-2.14, 7.11, 36.62], [-1.41, 5.2, 35.38], [-3.16, 4.26, 34.12], [-3.58, 4.65, 57.09], [-1.67, 5.26, 55.89], [4.08, 7.25, 55.7], [-2.79, 2.87, 54.42], [-1.0, 3.48, 53.04], [-0.37, 1.65, 51.69], [3.8, 7.15, 50.32], [-2.76, 2.87, 48.96], [-0.97, 3.48, 47.58], [-0.37, 1.65, 46.23], [3.8, 7.15, 44.85], [-2.76, 2.87, 43.5], [-0.97, 3.48, 42.12], [-0.37, 1.65, 40.77], [3.8, 7.15, 39.39], [3.13, 8.97, 38.03], [-0.93, 3.49, 36.86], [-0.43, 1.79, 35.38], [3.59, 8.01, 34.06], [3.58, 7.1, 57.09], [-0.48, 1.59, 55.89]], "largest_force_eV_per_A": 0.056}, "notes_on_the_results": {"warnings": ["Ba₂In₂O₅'s bare levels, and so the dipole, are those of its partly filled plane, and may be far from a real surface's. So may the line-up, where the crystals hardly bond.", "The joined cell has rearranged, moving an atom of O in Ba₂In₂O₅ by 2.5 Å, and another search could end elsewhere.", "Alone, the slab of Ba₂In₂O₅ has rearranged, moving an atom of In by 3.6 Å. Its bare levels are that slab's, and the work is measured against it.", "Alone, the slab of Si has rearranged, moving an atom of Si by 1.2 Å. Its bare levels are that slab's, and the work is measured against it."]}, "run_times": ["structure search with the learned potential PET-MAD and D3 (203 atoms): 512 s on 16 vCPUs (AMD EPYC).", "r²SCAN+rVV10 potentials and edges of a bulk crystal in our DFT code, 2 runs (2 to 18 atoms): 5 to 17 s each on 16 vCPUs (AMD EPYC, Intel Xeon).", "HSE06 band edges of a bulk crystal in our DFT code (18 atoms): 14 s on 60 vCPUs (AMD EPYC).", "HSE06 band edges of a bulk crystal in our DFT code (2 atoms): 6 s on 16 vCPUs (Intel Xeon).", "r²SCAN+rVV10 relaxation of a slab in our DFT code, 3 runs (95 to 203 atoms): 127 to 408 s each on 16 vCPUs (Intel Xeon).", "r²SCAN+rVV10 single point of a slab in our DFT code (203 atoms): 271 s on 60 vCPUs (Intel Xeon).", "r²SCAN+rVV10 single point of a slab in our DFT code, 2 runs (95 to 108 atoms): 76 to 216 s each on 16 vCPUs (Intel Xeon)."]}